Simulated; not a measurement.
{"material": "amorphous Ge₁₉Sb₁₃Si₉Se₅₉", "family": "chalcogenide glasses", "design": {"Ge": 19, "As": 0, "Sb": 13, "Si": 9, "Ga": 0, "chalcogens": {"Se": 100}}, "nominal_atomic_percent": {"Ge": 19, "Sb": 13, "Si": 9, "Se": 59.0}, "method": "One small cell of this glass, which a learned potential quenched from the melt. r²SCAN-D3 in the DFT code relaxed the atoms without spin, in a cell whose volume the potential had set, and HSE06 was run on the result. A gap lies between a cell's highest filled and lowest empty levels at Γ. The gap without tail states leaves about four orbitals per hundred atoms out of each band. The formation energy is from the elements' crystals, with no correction. The quench is many orders of magnitude faster than any real melt's, and the glass has no hydrogen or pores, so a deposited film may be denser or lighter. This composition may crystallise or unmix when it is really melted. In tests r²SCAN-D3 lowered the potential's resting cells by 20 to 75 meV/atom, so the potential's structures are approximate.", "check_against_measurements": "None of these values has been checked against measurements.", "atoms_in_the_cell": {"Ge": 15, "Sb": 10, "Se": 46, "Si": 7}, "shows_crystalline_order": false, "formation_energy_ev_per_atom": -0.239, "r2scan_gap_ev": 1.175, "r2scan_gap_without_tail_states_ev": 1.832, "hse06_gap_ev": 1.55, "hse06_gap_without_tail_states_ev": 2.273, "relaxation": {"converged": true, "steps": 33, "energy_change_ev": -3.473, "largest_force_left_ev_per_angstrom": 0.036}, "structure_from_the_learned_potential": {"cubic_cell_side_angstrom": 13.291, "positions_angstrom": {"Ge": [[6.012, 2.485, 0.305], [9.413, 0.784, 10.543], [2.809, 11.556, 10.657], [11.365, 2.817, 0.754], [10.419, 6.56, 6.519], [7.001, 0.703, 2.117], [12.266, 5.798, 12.434], [10.52, 10.027, 7.419], [12.664, 12.579, 11.797], [2.574, 5.61, 1.191], [1.63, 0.745, 4.071], [8.985, 7.835, 1.988], [3.534, 8.153, 2.992], [8.771, 4.421, 11.527], [1.081, 3.56, 1.238]], "Sb": [[10.42, 10.835, 3.699], [0.764, 1.691, 7.501], [8.295, 2.132, 5.125], [7.544, 12.328, 8.428], [13.015, 7.774, 2.746], [6.964, 6.502, 5.271], [10.695, 8.744, 10.711], [1.552, 10.744, 5.047], [4.961, 9.676, 13.148], [1.698, 0.938, 1.381]], "Se": [[5.083, 11.478, 11.268], [8.114, 1.563, 8.7], [3.266, 5.329, 10.834], [8.748, 11.823, 10.691], [9.323, 5.942, 4.397], [2.138, 6.179, 3.582], [0.179, 3.859, 8.814], [12.134, 6.64, 10.223], [11.716, 1.063, 10.309], [4.722, 2.031, 11.601], [4.752, 8.104, 8.809], [8.732, 2.063, 12.449], [6.126, 6.256, 2.812], [12.523, 3.856, 2.68], [3.379, 12.532, 4.607], [11.702, 1.895, 6.408], [11.566, 9.139, 5.449], [4.47, 3.012, 2.23], [12.173, 10.592, 9.176], [1.054, 8.049, 7.576], [9.559, 12.074, 6.755], [1.438, 9.819, 2.538], [6.723, 0.211, 4.472], [10.12, 5.501, 0.151], [5.296, 11.427, 1.78], [11.019, 9.341, 1.555], [2.493, 11.469, 8.262], [1.69, 9.497, 11.129], [0.636, 7.185, 0.291], [13.227, 3.575, 12.323], [6.235, 3.831, 5.555], [3.356, 5.447, 6.938], [6.536, 4.939, 12.834], [7.986, 9.652, 3.707], [1.682, 0.229, 11.341], [4.144, 8.942, 5.385], [9.73, 4.584, 7.936], [9.112, 8.541, 8.625], [12.537, 5.54, 5.779], [8.853, 12.532, 1.423], [6.29, 4.576, 9.117], [1.945, 2.694, 5.403], [13.057, 12.667, 4.71], [7.61, 9.23, 0.019], [8.244, 3.033, 2.569], [12.477, 0.326, 0.971]], "Si": [[6.233, 4.013, 3.249], [3.286, 7.726, 7.102], [11.813, 3.989, 7.251], [1.081, 9.843, 8.964], [4.406, 5.858, 8.928], [7.457, 10.752, 1.732], [5.216, 4.18, 11.104]]}}, "structure_relaxed_by_dft": {"cubic_cell_side_angstrom": 13.291, "positions_angstrom": {"Ge": [[6.398, 2.203, 13.187], [9.369, 0.866, 10.211], [2.752, 11.987, 10.653], [11.273, 2.898, 0.825], [10.194, 6.652, 6.533], [6.742, 0.624, 3.019], [12.281, 5.981, 12.446], [10.924, 9.052, 7.397], [12.533, 12.887, 11.402], [3.21, 5.178, 1.331], [1.599, 0.714, 3.773], [8.776, 7.665, 2.04], [3.422, 8.215, 2.946], [8.833, 4.684, 11.482], [1.219, 3.595, 1.024]], "Sb": [[10.214, 10.762, 3.495], [0.445, 1.329, 7.097], [8.583, 2.113, 6.197], [7.909, 10.655, 9.206], [13.176, 6.859, 2.831], [6.838, 6.125, 5.387], [11.334, 9.358, 11.071], [1.316, 10.752, 4.947], [4.791, 9.758, 12.844], [1.592, 0.911, 1.085]], "Se": [[4.973, 11.987, 11.48], [7.753, 1.084, 8.506], [3.481, 5.72, 10.888], [9.14, 11.966, 11.126], [9.2, 5.838, 4.367], [2.269, 5.972, 3.585], [0.453, 3.622, 8.415], [12.353, 7.011, 10.318], [11.613, 1.371, 9.885], [4.85, 2.201, 11.152], [4.842, 8.507, 8.762], [8.914, 2.189, 12.188], [5.884, 6.096, 2.976], [12.799, 3.991, 2.655], [3.25, 12.45, 4.465], [11.519, 2.168, 5.921], [11.694, 9.279, 5.035], [4.249, 2.977, 2.149], [12.339, 10.881, 9.028], [1.176, 8.216, 7.749], [9.253, 10.786, 7.032], [1.251, 9.526, 2.61], [7.854, 13.221, 5.132], [10.116, 5.797, 0.147], [4.828, 11.003, 1.854], [10.703, 9.14, 1.496], [2.696, 11.595, 8.267], [1.699, 9.912, 11.277], [0.578, 7.236, 0.331], [13.036, 3.676, 12.277], [5.967, 3.599, 5.544], [3.535, 5.755, 6.977], [6.619, 4.826, 12.875], [7.741, 9.627, 3.656], [1.49, 0.655, 10.929], [4.125, 9.122, 5.247], [9.964, 4.684, 8.104], [9.16, 8.472, 9.966], [12.469, 5.945, 5.953], [8.241, 12.63, 1.405], [6.488, 5.048, 9.143], [1.849, 2.531, 5.303], [12.948, 12.726, 4.434], [7.377, 9.351, 13.172], [8.007, 2.833, 2.591], [12.334, 0.522, 0.767]], "Si": [[6.062, 3.811, 3.226], [3.368, 8.03, 7.061], [11.93, 4.095, 7.142], [1.2, 10.079, 9.028], [4.574, 6.253, 8.953], [7.087, 10.728, 1.697], [5.314, 4.354, 11.022]]}}, "run_times": ["a learned potential's quench at 0.5 K/ps in LAMMPS, 4 melts to a run, 4 runs (400 atoms): 6,946 to 8,369 s each on 4 vCPUs (AMD EPYC).", "a learned potential's quench of 6 small cells in LAMMPS (78 atoms): 274 s on 4 vCPUs (AMD EPYC).", "r²SCAN-D3 relaxation, 6 runs (78 to 79 atoms): 194 to 476 s each on 16 vCPUs (AMD EPYC).", "r²SCAN-D3 single point, 6 runs (78 to 79 atoms): 10 to 16 s each on 16 vCPUs (AMD EPYC, Intel Xeon).", "HSE06 single point, 6 runs (78 to 79 atoms): 28 to 48 s each on 16 vCPUs (AMD EPYC, Intel Xeon)."]}